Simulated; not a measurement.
{"series": "Local modes of As_Si–C_i in 4H-SiC, by charge", "what_changes": "the charge", "about": "These values are gathered from the members' own records, and the series may have further members that aren't given here. A pair of members is compared in the methods that have both. The methods disagree on it if two put it in opposite orders, each by more than any stated margin, and it's otherwise too close to tell if one is within that margin. Signs are counted likewise. A percentage is null where the mean size is within the margin. Agreement between methods doesn't show that they're right.", "quantities": [{"quantity": "the harmonic wavenumber of the highest local vibrational mode of the defect's light atoms and their neighbours, in cm⁻¹", "methods_and_checks": ["Plane-wave PAW DFT in VASP, by finite displacements, in cells of 64 to 224 sites. Each method relaxes the defect itself, on one fixed lattice. A mode counts as local only outside the host's phonon bands, so a defect with none may still vibrate faster than one whose mode lies in a gap between them. Another method's value is for the mode that is highest in r²SCAN, though it may not be that method's own highest. It's r²SCAN's value times their ratio, which may be from a smaller cell or fewer k-points. A small v is a vacancy. For modes of heavier atoms, r²SCAN passed a check against 45 measured lines in semiconductors, with none in an oxide. It found no mode for one. Its harmonic values of the rest were 2.0% off on average and 9% at worst, and its changes between defects in one host were 8% off, with the right sign in 269 of the 270 that were over 3%. HSE06 was about 2% off, and PBEsol and RPBE 3 to 4% too low."], "members": [{"member": "-1", "note": "In r²SCAN it lies 41% above the host's phonon bands. The light atom with the largest share is C (59%), which is nearest to C at 1.45 Å and As at 1.74 Å.", "r²SCAN": 1346.0, "HSE06": 1372.0}, {"member": "0", "note": "In r²SCAN it lies 50% above the host's phonon bands. The light atom with the largest share is C (56%), which is nearest to C at 1.40 Å and As at 1.77 Å.", "r²SCAN": 1438.0, "HSE06": 1464.0, "PBEsol": 1422.0, "RPBE": 1414.0}], "agreement": {"margin": 10.0, "all methods": {"on_each_member's_sign": {"agree": 2, "disagree": 0}, "on_each_pair's_order": {"agree": 1, "disagree": 0}}, "HSE06 against r²SCAN": {"on_each_member's_sign": {"agree": 2, "disagree": 0}, "on_each_pair's_order": {"agree": 1, "disagree": 0}, "mean_difference": 26.0, "mean_absolute_difference_as_percent_of_the_mean_size": 1.9, "mean_absolute_difference_in_changes_between_members_as_percent_of_their_mean_size": 0.0}}}]}